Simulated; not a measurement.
{"material": "R3m MoS₂(0001) on Pbcm PbO(100)", "family": "junctions of semiconductors and insulators", "design": {"substrate": "PbO", "film": "MoS2 R3m", "fit": 1}, "method": "One abrupt interface between two stoichiometric slabs in vacuum, at 0 K, with the film strained to the substrate. Indices are on the axes of each space group's standard setting. Each crystal was relaxed beforehand in r²SCAN+rVV10 in VASP. The learned potential PET-MAD ranked its faces and endings, and with D3 chose the arrangement, and but for magnetic metals and some other magnets set the film's thinning and inner displacements and each slab's far face, which DFT holds as they are. r²SCAN+rVV10 in our DFT code (PAW, 480 eV, dipole correction) relaxed up to 6 Å on each side of the interface, and the same atoms of each slab alone, for up to three pairs of endings. The values are those of the pair with the highest work of separation less the cost of its two cuts, which is the potential's less what the bare slabs gain in DFT. Band edges are those of the unstrained bulk crystals in HSE06, plus any spin–orbit shift from r²SCAN in VASP, lined up by the atoms' potentials in each slab's middle, and followed to the interface along any field there.", "check_against_measurements": {"summary": "The valence offsets were compared with published measurements on 103 pairs, whatever face was measured, and the conduction offsets on 40, many of them derived from measured gaps. They were 0.91 and 0.93 eV off (root mean square). Half of the valence offsets were within 0.38 eV, but 19 missed by over 1 eV, and the worst by 3.9 eV. Sorted afterwards, those with a face that is said to be made neutral by a partly filled plane, or with a warning of a field, did no better than predicting no change, and those with a gap of over 6 eV were about 1.2 eV off. The work and the dipole are unchecked. About a fifth of the library was added after this comparison: most of its magnets, ordered alloys and semimetals, every crystal of over 24 atoms, and those with Pr, Nd or a noble gas.", "properties": {"valence offset": {"bar": "missed, with a mean error in a change of 0.92 eV, against a bar of 0.35 and 1.76 for predicting no change", "least_change_taken_as_resolved": "0.95 eV"}, "conduction offset": {"bar": "missed, with a mean error in a change of 0.70 eV, against a bar of 0.35 and 1.42 for predicting no change", "least_change_taken_as_resolved": "0.95 eV"}}}, "known_limit": "Our DFT code often warns that a k-mesh, which is shifted off Γ, lacks the crystal's symmetry. For 107 bulk crystals with that warning, the HSE06 gaps were within 0.1 eV of VASP's. Its effect on the slabs is untested.", "warnings": ["Nothing tests how far the two crystals would react in time, or whether this interface could be grown. Other faces, endings or oxygen contents can give very different values."], "substrate": {"formula": "PbO", "space_group": "Pbcm", "lattice_lengths_A": [5.915, 5.502, 4.724], "face": "(100)", "cells_in_the_ending": 1, "outer_planes_before_relaxing": "Pb₂, O₂ at 0.6 Å, O₂ at 2.2 Å, Pb₂ at 2.7 Å", "on_the_relaxed_bare_face": "each element's outermost atom lies at a depth of 0.0 Å for Pb and 0.6 Å for O", "hse06_gap_eV": 2.9, "r2scan_rvv10_gap_without_spin_orbit_coupling_eV": 2.45, "spin_orbit_coupling_included": true, "bare_ionisation_energy_eV": 5.44, "bare_electron_affinity_eV": 2.54}, "film": {"formula": "MoS2", "space_group": "R3m", "lattice_lengths_A": [3.178, 3.178, 18.608], "face": "(0001)", "cells_in_the_ending": 1, "outer_planes_before_relaxing": "S, Mo at 1.6 Å", "on_the_relaxed_bare_face": "each element's outermost atom lies at a depth of 0.0 Å for S and 1.6 Å for Mo", "note": "The lattice lengths are the unstrained crystal's, and the bare levels the strained film's.", "hse06_gap_eV": 1.41, "r2scan_rvv10_gap_without_spin_orbit_coupling_eV": 1.02, "spin_orbit_coupling_included": true, "bare_ionisation_energy_eV": 5.72, "bare_electron_affinity_eV": 4.3}, "fit": "6 cells of MoS₂(0001) on 2 of PbO(100), with [10-10] along [010], in 52.0 Å² and 136 atoms; the film is strained by +0.0% and −0.9% in the plane and +0.6% along its normal", "values": {"valence_offset_eV": 0.07, "conduction_offset_eV": -1.41, "work_of_separation_J_per_m2": 0.35, "shortest_distance_across_A": 3.61, "interface_dipole_eV": 0.35, "alignment": "between types I and II, as the two valence edges are nearly level"}, "standard_errors": {}, "definitions": {"valence_offset_eV": "The film's valence edge less the substrate's.", "conduction_offset_eV": "The film's conduction edge less the substrate's.", "work_of_separation_J_per_m2": "The energy to part the interface into two relaxed slabs, with the film still strained.", "shortest_distance_across_A": "The shortest distance between an atom of the substrate and one of the film.", "interface_dipole_eV": "How far joining raises the film's levels against the substrate's, from where a common vacuum level puts them."}, "search": ["the learned potential PET-MAD, with D3's dispersion, relaxed 32 placings, and has a work of separation of 0.38 J/m² for this one", "PbO ends, before relaxing and in one cell of its face, in Pb₂, O₂ at 0.6 Å, O₂ at 2.2 Å, Pb₂ at 2.7 Å", "MoS₂ ends, before relaxing and in one cell of its face, in S, Mo at 1.6 Å"], "other_endings": [], "bonding": "shortest distance across 3.61 Å (S–Pb, the film's atom first); contacts within 1.17 times their covalent radii and 0.7 Å of both atoms' shortest: none", "structure": {"cell_A": [[0.0, 5.502, 0.0], [-9.448, 0.0, 0.0], [0.0, 0.0, 60.48]], "symbols": "Pb Pb O O O O Pb Pb Pb Pb O O O O Pb Pb Pb Pb O O O O Pb Pb Pb Pb O O O O Pb Pb Pb Pb O O O O Pb Pb Pb Pb O O O O Pb Pb Pb Pb O O O O Pb Pb Pb Pb O O O O Pb Pb S Mo S S Mo S S Mo S S Mo S S Mo S S Mo S S Mo S S Mo S S Mo S S Mo S S Mo S S Mo S S Mo S S Mo S S Mo S S Mo S S Mo S S Mo S S Mo S S Mo S S Mo S S Mo S S Mo S S Mo S", "substrate_atoms": 64, "positions_from_the_learned_potential_A": [[-1.17, 2.79, 7.42], [-3.53, 5.42, 7.42], [-1.17, 4.98, 7.99], [-3.53, 3.23, 7.99], [-3.53, 0.49, 9.58], [-1.17, 2.22, 9.58], [-3.53, 2.67, 10.14], [-1.17, 0.04, 10.14], [-1.18, 2.81, 13.35], [-3.54, 5.44, 13.35], [-1.18, 5.0, 13.92], [-3.54, 3.25, 13.92], [-3.54, 0.5, 15.51], [-1.18, 2.25, 15.51], [-3.54, 2.69, 16.08], [-1.18, 0.06, 16.08], [-1.18, 2.81, 19.27], [-3.54, 5.44, 19.27], [-1.18, 5.0, 19.84], [-3.54, 3.25, 19.84], [-3.54, 0.5, 21.43], [-1.18, 2.25, 21.43], [-3.54, 2.69, 22.0], [-1.18, 0.06, 22.0], [-1.2, 2.85, 25.22], [-3.56, 0.0, 25.23], [-1.2, 5.04, 25.76], [-3.56, 3.32, 25.75], [-3.56, 0.57, 27.37], [-1.2, 2.3, 27.37], [-3.57, 2.76, 27.94], [-1.2, 0.1, 27.94], [-5.89, 2.79, 7.42], [-8.25, 5.42, 7.42], [-5.89, 4.98, 7.99], [-8.25, 3.23, 7.99], [-8.26, 0.49, 9.58], [-5.89, 2.22, 9.58], [-8.25, 2.67, 10.14], [-5.89, 0.04, 10.14], [-5.9, 2.81, 13.35], [-8.27, 5.44, 13.35], [-5.9, 5.0, 13.92], [-8.27, 3.25, 13.92], [-8.27, 0.5, 15.51], [-5.9, 2.25, 15.51], [-8.27, 2.69, 16.08], [-5.9, 0.06, 16.08], [-5.9, 2.81, 19.27], [-8.27, 5.44, 19.27], [-5.9, 5.0, 19.84], [-8.27, 3.25, 19.84], [-8.27, 0.5, 21.43], [-5.9, 2.25, 21.43], [-8.27, 2.69, 22.0], [-5.9, 0.06, 22.0], [-5.92, 2.86, 25.22], [-8.29, 5.5, 25.22], [-5.92, 5.04, 25.76], [-8.28, 3.32, 25.76], [-8.28, 0.56, 27.37], [-5.92, 2.3, 27.37], [-8.29, 2.75, 27.94], [-5.93, 0.11, 27.94], [-8.4, 4.24, 53.06], [-8.4, 0.57, 51.5], [-8.4, 4.24, 49.94], [-6.83, 3.31, 46.91], [-6.83, 5.14, 45.35], [-6.83, 3.31, 43.79], [-6.83, 5.14, 40.67], [-8.4, 4.22, 39.11], [-6.83, 5.14, 37.55], [-8.39, 4.22, 34.52], [-8.39, 0.55, 32.96], [-8.39, 4.22, 31.41], [-2.1, 4.24, 53.06], [-2.11, 0.57, 51.5], [-2.1, 4.24, 49.94], [-0.53, 3.31, 46.91], [-0.53, 5.14, 45.35], [-0.53, 3.31, 43.79], [-0.53, 5.14, 40.67], [-2.1, 4.22, 39.11], [-0.53, 5.14, 37.55], [-2.09, 4.21, 34.52], [-2.09, 0.54, 32.96], [-2.09, 4.21, 31.41], [-0.53, 1.49, 53.06], [-0.53, 3.32, 51.5], [-0.53, 1.49, 49.94], [-8.4, 0.56, 46.91], [-8.4, 2.39, 45.35], [-8.4, 0.56, 43.79], [-8.4, 2.39, 40.67], [-0.53, 1.47, 39.11], [-8.4, 2.39, 37.55], [-0.52, 1.46, 34.52], [-0.52, 3.3, 32.96], [-0.52, 1.47, 31.4], [-5.25, 4.24, 53.06], [-5.25, 0.57, 51.5], [-5.25, 4.24, 49.94], [-3.68, 3.31, 46.91], [-3.68, 5.14, 45.35], [-3.68, 3.31, 43.79], [-3.68, 5.14, 40.67], [-5.25, 4.22, 39.11], [-3.68, 5.14, 37.55], [-5.24, 4.21, 34.52], [-5.24, 0.54, 32.96], [-5.24, 4.2, 31.41], [-3.68, 1.49, 53.06], [-3.68, 3.32, 51.5], [-3.68, 1.49, 49.94], [-2.1, 0.56, 46.91], [-2.1, 2.39, 45.35], [-2.1, 0.56, 43.79], [-2.1, 2.39, 40.67], [-3.68, 1.47, 39.11], [-2.1, 2.39, 37.55], [-3.67, 1.46, 34.52], [-3.67, 3.29, 32.96], [-3.67, 1.45, 31.4], [-6.83, 1.49, 53.06], [-6.83, 3.32, 51.5], [-6.83, 1.49, 49.94], [-5.25, 0.56, 46.91], [-5.25, 2.39, 45.35], [-5.25, 0.56, 43.79], [-5.25, 2.39, 40.67], [-6.83, 1.47, 39.11], [-5.25, 2.39, 37.55], [-6.82, 1.46, 34.52], [-6.82, 3.29, 32.96], [-6.82, 1.46, 31.4]], "relaxed_positions_A": [[-1.17, 2.79, 7.42], [-3.53, 5.42, 7.42], [-1.17, 4.98, 7.99], [-3.53, 3.23, 7.99], [-3.53, 0.49, 9.58], [-1.17, 2.22, 9.58], [-3.53, 2.67, 10.14], [-1.17, 0.04, 10.14], [-1.18, 2.81, 13.35], [-3.54, 5.44, 13.35], [-1.18, 5.0, 13.92], [-3.54, 3.25, 13.92], [-3.54, 0.5, 15.51], [-1.18, 2.25, 15.51], [-3.54, 2.69, 16.08], [-1.18, 0.06, 16.08], [-1.18, 2.81, 19.27], [-3.54, 5.44, 19.27], [-1.18, 5.0, 19.84], [-3.54, 3.25, 19.84], [-3.54, 0.5, 21.43], [-1.18, 2.25, 21.43], [-3.54, 2.69, 22.0], [-1.18, 0.06, 22.0], [-1.2, 2.87, 25.25], [-3.56, -0.0, 25.25], [-1.2, 5.05, 25.82], [-3.56, 3.32, 25.81], [-3.56, 0.57, 27.4], [-1.2, 2.31, 27.4], [-3.56, 2.76, 27.97], [-1.2, 0.12, 27.97], [-5.89, 2.79, 7.42], [-8.25, 5.42, 7.42], [-5.89, 4.98, 7.99], [-8.25, 3.23, 7.99], [-8.26, 0.49, 9.58], [-5.89, 2.22, 9.58], [-8.25, 2.67, 10.14], [-5.89, 0.04, 10.14], [-5.9, 2.81, 13.35], [-8.27, 5.44, 13.35], [-5.9, 5.0, 13.92], [-8.27, 3.25, 13.92], [-8.27, 0.5, 15.51], [-5.9, 2.25, 15.51], [-8.27, 2.69, 16.08], [-5.9, 0.06, 16.08], [-5.9, 2.81, 19.27], [-8.27, 5.44, 19.27], [-5.9, 5.0, 19.84], [-8.27, 3.25, 19.84], [-8.27, 0.5, 21.43], [-5.9, 2.25, 21.43], [-8.27, 2.69, 22.0], [-5.9, 0.06, 22.0], [-5.92, 2.87, 25.25], [-8.28, 5.49, 25.25], [-5.92, 5.05, 25.82], [-8.28, 3.31, 25.82], [-8.28, 0.55, 27.41], [-5.92, 2.31, 27.4], [-8.28, 2.74, 27.97], [-5.91, 0.12, 27.97], [-8.4, 4.23, 53.06], [-8.4, 0.56, 51.5], [-8.4, 4.24, 49.95], [-6.82, 3.3, 46.91], [-6.82, 5.13, 45.35], [-6.82, 3.3, 43.79], [-6.82, 5.14, 40.67], [-8.39, 4.22, 39.11], [-6.82, 5.14, 37.55], [-8.39, 4.21, 34.46], [-8.39, 0.54, 32.9], [-8.39, 4.22, 31.34], [-2.1, 4.23, 53.06], [-2.1, 0.56, 51.5], [-2.1, 4.24, 49.95], [-0.52, 3.3, 46.91], [-0.52, 5.13, 45.35], [-0.52, 3.3, 43.79], [-0.52, 5.14, 40.67], [-2.1, 4.22, 39.11], [-0.52, 5.14, 37.55], [-2.1, 4.2, 34.45], [-2.09, 0.53, 32.89], [-2.1, 4.2, 31.33], [-0.52, 1.48, 53.06], [-0.52, 3.31, 51.5], [-0.52, 1.48, 49.95], [-8.39, 0.55, 46.91], [-8.39, 2.38, 45.35], [-8.39, 0.55, 43.79], [-8.39, 2.38, 40.67], [-0.52, 1.46, 39.11], [-8.39, 2.38, 37.55], [-0.52, 1.46, 34.45], [-0.52, 3.29, 32.9], [-0.52, 1.46, 31.33], [-5.25, 4.23, 53.06], [-5.25, 0.56, 51.5], [-5.25, 4.24, 49.95], [-3.67, 3.3, 46.91], [-3.67, 5.13, 45.35], [-3.67, 3.3, 43.79], [-3.67, 5.14, 40.67], [-5.24, 4.22, 39.11], [-3.67, 5.14, 37.55], [-5.24, 4.2, 34.45], [-5.25, 0.53, 32.89], [-5.24, 4.2, 31.33], [-3.67, 1.48, 53.06], [-3.67, 3.31, 51.5], [-3.67, 1.48, 49.95], [-2.1, 0.55, 46.91], [-2.1, 2.38, 45.35], [-2.1, 0.55, 43.79], [-2.1, 2.38, 40.67], [-3.67, 1.46, 39.11], [-2.1, 2.38, 37.55], [-3.67, 1.45, 34.45], [-3.67, 3.28, 32.9], [-3.67, 1.45, 31.33], [-6.82, 1.48, 53.06], [-6.82, 3.31, 51.5], [-6.82, 1.48, 49.95], [-5.24, 0.55, 46.91], [-5.24, 2.38, 45.35], [-5.24, 0.55, 43.79], [-5.24, 2.38, 40.67], [-6.82, 1.46, 39.11], [-5.24, 2.38, 37.55], [-6.82, 1.45, 34.45], [-6.82, 3.29, 32.89], [-6.82, 1.46, 31.33]], "largest_force_eV_per_A": 0.025}, "run_times": ["structure search with the learned potential PET-MAD and D3 (136 atoms): 343 s on 16 vCPUs (Intel Xeon).", "r²SCAN+rVV10 potentials and edges of a bulk crystal in our DFT code, 2 runs (3 to 8 atoms): 3 to 9 s each on 16 vCPUs (AMD EPYC).", "HSE06 band edges of a bulk crystal in our DFT code, 2 runs (3 to 8 atoms): 5 to 17 s each on 16 vCPUs (AMD EPYC).", "r²SCAN+rVV10 relaxation of a slab in our DFT code, 3 runs (64 to 136 atoms): 33 to 417 s each on 16 vCPUs (AMD EPYC).", "r²SCAN+rVV10 single point of a slab in our DFT code, 3 runs (64 to 136 atoms): 17 to 148 s each on 16 vCPUs (AMD EPYC)."]}